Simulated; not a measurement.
{"formula": "SrReH9", "space_group": "P6_3/mmc", "property": "elastic stiffness", "method": {"name": "r²SCAN, from the stresses under strains of about 1% with the atoms relaxed, at 0 K", "program": "dft", "known_error": "In our tests of r²SCAN on semiconductors and insulators without moments, the bulk modulus was typically 6% from the measured one (167 crystals), and the shear modulus 4%, mostly too high (57)."}, "notes": ["The constants are the independent ones, in Voigt's notation, with x along a and y in the plane of a and b.", "The first three moduli are a polycrystal's, as Hill's means of Reuss's and Voigt's bounds, and they give the sound speeds and the Debye temperature. The hydrostatic bulk modulus is a single crystal's, in the limit of zero pressure. The minimum conductivity is Cahill's estimate of what vibrations alone would carry in the same solid fully disordered, at high temperature, and isn't the crystal's.", "An elastically stable crystal can still have unstable vibrations.", "The values leave out spin–orbit coupling.", "The remaining notes are on the crystal's structure and ground state.", "The gap in r²SCAN is typically 20 to 30% too narrow, by our tests.", "With spin–orbit coupling a gap in r²SCAN is usually too narrow, so it needn't be nearer the real one than the gap without."], "values": {"bulk_modulus_GPa": 39.0, "shear_modulus_GPa": 20.7, "young_modulus_GPa": 52.9, "poisson_ratio": 0.27, "elastically_stable": true, "elastic_constants_GPa": {"C11": 64.3, "C12": 21.6, "C13": 23.5, "C33": 90.2, "C44": 17.2}, "density_g_per_cm3": 4.7, "hydrostatic_bulk_modulus_GPa": 38.5, "bulk_modulus_bounds_GPa": [38.5, 39.6], "shear_modulus_bounds_GPa": [20.3, 21.2], "universal_anisotropy_index": 0.23, "bulk_over_shear_modulus": 1.88, "young_moduli_along_x_y_z_GPa": [54.1, 54.1, 77.3], "linear_compressibilities_along_x_y_z_per_TPa": [10.0, 10.0, 5.86], "longitudinal_sound_speed_km_per_s": 3.77, "transverse_sound_speed_km_per_s": 2.1, "mean_sound_speed_km_per_s": 2.34, "debye_temperature_K": 334, "minimum_lattice_thermal_conductivity_W_per_m_K": 1.0}, "structure": {"cell": {"a": 5.006, "c": 9.219}, "sites": [["Sr", "2a", 0, 0, 0], ["Re", "2c", "1/3", "2/3", 0.25], ["H", "6h", 0.1426, 0.2852, 0.25], ["H", "12k", 0.4724, 0.9448, 0.1203]], "relaxed_in": "r²SCAN", "starting_structure": "a guess, made by putting other elements into another crystal's structure, and relaxing or resizing it with learned potentials"}, "ground_state": {"method": "r²SCAN", "program": "dft", "energy_above_hull_meV_per_atom": 0, "magnetic_order": "none"}, "run_times": {"this_property": ["r²SCAN relaxation in a fixed cell for the elastic constants, 5 runs (22 atoms, 144 k-points): from 4 s (3 steps) to 25 s (5 steps) on 16 vCPUs, summing to 61 s."]}}